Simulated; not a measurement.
{"material": "Ccce AuSn₄(001) on P6₃/mmc BN(0001)", "family": "metals on semiconductors and insulators", "design": {"substrate": "BN", "film": "AuSn4", "fit": 1}, "method": "One abrupt interface between two stoichiometric slabs in vacuum, at 0 K, with the film strained to the substrate. Indices are on the axes of each space group's standard setting. Each crystal was relaxed beforehand in r²SCAN+rVV10 in VASP. The learned potential PET-MAD ranked its faces and endings, and with D3 chose the arrangement, and but for magnetic metals and some other magnets set the film's thinning and inner displacements and each slab's far face, which DFT holds as they are. r²SCAN+rVV10 in our DFT code (PAW, 480 eV, dipole correction) relaxed up to 6 Å on each side of the interface, and the same atoms of each slab alone, for up to three pairs of endings. The values are those of the pair with the highest work of separation less the cost of its two cuts, which is the potential's less what the bare slabs gain in DFT. Band edges are those of the unstrained bulk crystals in HSE06, plus any spin–orbit shift from r²SCAN in VASP, lined up by the atoms' potentials in each slab's middle, and followed to the interface along any field there.", "check_against_measurements": {"summary": "The barriers were compared with published measurements on 249 pairs, whatever face was measured and with a pair's two barriers related by its measured gap, and were 0.45 eV off for electrons and 0.53 for holes (root mean square), with the largest misses on wide gaps. Their differences between two substrates under one metal beat predicting none, though for electrons only narrowly without the gaps of over 5 eV, but those between two metals on one substrate didn't: they were 0.44 eV off against 0.38, though 70% of those measured at 0.2 eV or more had the right sign. The works were compared with those of 62 pairs, mostly from liquid drops on ceramics or glass and then raised by 28% (the median by which the solid metals' calculated surface energies exceed their liquids' measured surface tensions), and were 0.76 J/m² too high on average, most of all on nitrides, SiC and diamond, and their differences were worse than predicting none (1.04 against 0.54 J/m²). The dipole is unchecked. Where two metals' barriers were calculated to differ by 0.65 eV or more, the measured difference was typically a third of that, so a ranking of metals is the calculation's, and may not hold in real contacts. The 25 electron barriers that were calculated at 0.6 eV or less, with 1.5 eV or more for holes, were 0.5 eV too low on average. About a fifth of the library was added after this comparison: most of its magnets, ordered alloys and semimetals, every crystal of over 24 atoms, and those with Pr, Nd or a noble gas. Eleven electron barriers with those metals, seven of them Cr's, were then 0.77 eV off, or 0.43 without Cr on BN, which was 2.2 eV too low. Three more were stopped unfinished.", "properties": {"electron barrier": {"bar": "missed, with an error in a change of substrate of 0.63 eV, against a bar of 0.40 and 1.31 for predicting no change", "least_change_taken_as_resolved": "0.65 eV"}, "hole barrier": {"bar": "missed, with an error in a change of substrate of 0.80 eV, against a bar of 0.40 and 1.71 for predicting no change", "least_change_taken_as_resolved": "0.8 eV"}}, "failed": {"a barrier's change between two metals on one substrate": "an error of 0.44 eV, against a bar of 0.40 and 0.38 for predicting no change", "work of separation": "an error in a change of 1.04 J/m², against a bar of 0.45 and 0.54 for predicting no change"}}, "known_limit": "Against measurements of liquid metals on crystals with a gap, this method's works of separation did worse than predicting no change. They are those of ideal, clean faces, and can be many times the measured ones, above all on diamond, SiC and nitrides.", "warnings": ["Nothing tests how far the two crystals would react in time, or whether this interface could be grown. Other faces, endings or oxygen contents can give very different values."], "substrate": {"formula": "BN", "space_group": "P6_3/mmc", "lattice_lengths_A": [2.502, 2.502, 6.471], "face": "(0001)", "cells_in_the_ending": 1, "outer_planes_before_relaxing": "BN, BN at 3.2 Å", "on_the_relaxed_bare_face": "each element's outermost atom lies at a depth of 0.0 Å for B and 0.0 Å for N", "hse06_gap_eV": 5.52, "r2scan_rvv10_gap_without_spin_orbit_coupling_eV": 4.72, "spin_orbit_coupling_included": false, "bare_ionisation_energy_eV": 6.58, "bare_electron_affinity_eV": 1.07}, "film": {"formula": "AuSn4", "space_group": "Ccce", "lattice_lengths_A": [6.533, 11.803, 6.516], "face": "(001)", "cells_in_the_ending": 1, "outer_planes_before_relaxing": "Sn₂, Au at 1.1 Å, Sn₂ at 2.2 Å", "on_the_relaxed_bare_face": "each element's outermost atom lies at a depth of 0.0 Å for Sn and 1.3 Å for Au", "note": "The lattice lengths are the unstrained crystal's, and the bare levels the strained film's.", "bare_work_function_eV": 4.42}, "fit": "1 cell of AuSn₄(001) on 7 of BN(0001), with [1-10] along [5-4-10], in 38.0 Å² and 104 atoms; the film is strained by +1.3% and −2.9% in the plane and +1.0% along its normal", "values": {"electron_barrier_eV": 2.97, "hole_barrier_eV": 2.55, "work_of_separation_J_per_m2": 0.26, "shortest_distance_across_A": 3.57, "interface_dipole_eV": 0.39}, "standard_errors": {}, "definitions": {"electron_barrier_eV": "The substrate's conduction edge less the Fermi level.", "hole_barrier_eV": "The Fermi level less the substrate's valence edge.", "work_of_separation_J_per_m2": "The energy to part the interface into two relaxed slabs, with the film still strained.", "shortest_distance_across_A": "The shortest distance between an atom of the substrate and one of the film.", "interface_dipole_eV": "How far joining raises the film's levels against the substrate's, from where a common vacuum level puts them."}, "search": ["the learned potential PET-MAD, with D3's dispersion, relaxed 32 placings, and has a work of separation of 0.23 J/m² for this one", "BN ends, before relaxing and in one cell of its face, in BN, BN at 3.2 Å", "AuSn₄ ends, before relaxing and in one cell of its face, in Sn₂, Au at 1.1 Å, Sn₂ at 2.2 Å"], "other_endings": [], "bonding": "shortest distance across 3.57 Å (Sn–N, the film's atom first); contacts within 1.17 times their covalent radii and 0.7 Å of both atoms' shortest: none", "structure": {"cell_A": [[-1.251, 6.501, 0.0], [-5.005, -4.334, 0.0], [0.0, 0.0, 46.08]], "symbols": "B N B N B N B N B N B N B N B N B N B N B N B N B N B N B N B N B N B N B N B N B N B N B N B N B N B N B N B N B N B N B N B N B N B N B N B N B N B N B N B N B N B N Sn Sn Au Sn Sn Sn Sn Au Sn Sn Sn Sn Au Sn Sn Sn Sn Au Sn Sn", "substrate_atoms": 84, "positions_from_the_learned_potential_A": [[-3.74, -0.72, 7.01], [-2.49, -1.44, 7.01], [-2.51, -1.45, 10.33], [-3.76, -0.73, 10.33], [-3.75, -0.72, 13.7], [-2.5, -1.44, 13.7], [-2.5, -1.44, 16.94], [-3.75, -0.72, 16.94], [-3.75, -0.72, 20.29], [-2.5, -1.44, 20.29], [-2.55, -1.44, 23.66], [-3.81, -0.72, 23.65], [-4.99, 1.44, 7.01], [-3.74, 0.72, 7.01], [-3.76, 0.71, 10.33], [-5.01, 1.44, 10.33], [-5.0, 1.44, 13.7], [-3.75, 0.72, 13.7], [-3.75, 0.72, 16.94], [-5.0, 1.44, 16.94], [-5.01, 1.45, 20.29], [-3.75, 0.72, 20.29], [-3.81, 0.73, 23.66], [-5.06, 1.45, 23.65], [-2.49, 1.44, 7.01], [-1.23, 0.72, 7.01], [-1.26, 0.71, 10.33], [-2.51, 1.44, 10.33], [-2.5, 1.44, 13.7], [-1.25, 0.72, 13.7], [-1.25, 0.72, 16.94], [-2.5, 1.44, 16.94], [-2.5, 1.45, 20.29], [-1.25, 0.72, 20.29], [-1.31, 0.73, 23.66], [-2.56, 1.45, 23.66], [-3.74, 3.61, 7.01], [-2.49, 2.89, 7.01], [-2.51, 2.88, 10.33], [-3.76, 3.6, 10.33], [-3.75, 3.61, 13.7], [-2.5, 2.89, 13.7], [-2.5, 2.89, 16.94], [-3.75, 3.61, 16.94], [-3.75, 3.61, 20.29], [-2.5, 2.89, 20.29], [-2.56, 2.89, 23.67], [-3.81, 3.62, 23.67], [-4.99, -2.89, 7.01], [-4.99, 2.89, 7.01], [-5.01, 2.88, 10.33], [-5.01, -2.9, 10.33], [-5.0, -2.89, 13.7], [-5.0, 2.89, 13.7], [-5.0, 2.89, 16.94], [-5.0, -2.89, 16.94], [-5.01, -2.89, 20.29], [-5.01, 2.89, 20.29], [-5.06, 2.89, 23.65], [-5.06, -2.88, 23.64], [-1.23, 3.61, 7.01], [-4.99, -1.44, 7.01], [-5.01, -1.45, 10.33], [-1.26, 3.6, 10.33], [-1.25, 3.61, 13.7], [-5.0, -1.44, 13.7], [-5.0, -1.44, 16.94], [-1.25, 3.61, 16.94], [-1.25, 3.61, 20.29], [-5.01, -1.44, 20.29], [-5.06, -1.44, 23.66], [-1.3, 3.62, 23.66], [-1.23, -0.72, 7.01], [-1.23, 5.06, 7.01], [-1.26, 5.05, 10.33], [-1.26, -0.73, 10.33], [-1.25, -0.72, 13.7], [-1.25, 5.06, 13.7], [-1.25, 5.06, 16.94], [-1.25, -0.72, 16.94], [-1.25, -0.72, 20.29], [-1.25, 5.06, 20.29], [-1.31, 5.06, 23.66], [-1.31, -0.72, 23.66], [-2.21, 2.04, 39.05], [-2.49, -1.33, 39.07], [-4.84, -1.82, 37.75], [-4.07, 0.83, 37.03], [-0.62, -0.13, 37.05], [-1.7, 2.89, 35.74], [-2.98, -2.19, 35.74], [-2.33, 0.35, 34.73], [-5.0, -0.0, 33.65], [-4.68, -3.64, 33.65], [-2.5, 2.16, 32.52], [-2.17, -1.48, 32.52], [-4.84, -1.83, 31.44], [-4.2, 0.72, 30.43], [-0.47, -0.04, 30.43], [-1.57, 2.98, 29.12], [-3.11, -2.29, 29.11], [-2.33, 0.34, 28.42], [-4.75, -0.01, 27.2], [-4.94, -3.61, 27.18]], "relaxed_positions_A": [[-3.74, -0.72, 7.01], [-2.49, -1.44, 7.01], [-2.51, -1.45, 10.33], [-3.76, -0.73, 10.33], [-3.75, -0.72, 13.7], [-2.5, -1.44, 13.7], [-2.5, -1.44, 16.94], [-3.75, -0.72, 16.94], [-3.76, -0.72, 20.27], [-2.51, -1.44, 20.27], [-2.54, -1.44, 23.6], [-3.8, -0.72, 23.59], [-4.99, 1.44, 7.01], [-3.74, 0.72, 7.01], [-3.76, 0.71, 10.33], [-5.01, 1.44, 10.33], [-5.0, 1.44, 13.7], [-3.75, 0.72, 13.7], [-3.75, 0.72, 16.94], [-5.0, 1.44, 16.94], [-5.01, 1.45, 20.27], [-3.76, 0.72, 20.27], [-3.8, 0.72, 23.6], [-5.05, 1.45, 23.59], [-2.49, 1.44, 7.01], [-1.23, 0.72, 7.01], [-1.26, 0.71, 10.33], [-2.51, 1.44, 10.33], [-2.5, 1.44, 13.7], [-1.25, 0.72, 13.7], [-1.25, 0.72, 16.94], [-2.5, 1.44, 16.94], [-2.51, 1.45, 20.27], [-1.26, 0.72, 20.27], [-1.3, 0.72, 23.59], [-2.55, 1.44, 23.6], [-3.74, 3.61, 7.01], [-2.49, 2.89, 7.01], [-2.51, 2.88, 10.33], [-3.76, 3.6, 10.33], [-3.75, 3.61, 13.7], [-2.5, 2.89, 13.7], [-2.5, 2.89, 16.94], [-3.75, 3.61, 16.94], [-3.76, 3.61, 20.27], [-2.51, 2.89, 20.27], [-2.55, 2.89, 23.61], [-3.8, 3.61, 23.61], [-4.99, -2.89, 7.01], [-4.99, 2.89, 7.01], [-5.01, 2.88, 10.33], [-5.01, -2.9, 10.33], [-5.0, -2.89, 13.7], [-5.0, 2.89, 13.7], [-5.0, 2.89, 16.94], [-5.0, -2.89, 16.94], [-5.01, -2.89, 20.27], [-5.01, 2.89, 20.27], [-5.05, 2.89, 23.59], [-5.05, -2.89, 23.57], [-1.23, 3.61, 7.01], [-4.99, -1.44, 7.01], [-5.01, -1.45, 10.33], [-1.26, 3.6, 10.33], [-1.25, 3.61, 13.7], [-5.0, -1.44, 13.7], [-5.0, -1.44, 16.94], [-1.25, 3.61, 16.94], [-1.26, 3.61, 20.27], [-5.01, -1.44, 20.27], [-5.05, -1.44, 23.59], [-1.29, 3.61, 23.6], [-1.23, -0.72, 7.01], [-1.23, 5.06, 7.01], [-1.26, 5.05, 10.33], [-1.26, -0.73, 10.33], [-1.25, -0.72, 13.7], [-1.25, 5.06, 13.7], [-1.25, 5.06, 16.94], [-1.25, -0.72, 16.94], [-1.26, -0.72, 20.27], [-1.26, 5.06, 20.27], [-1.29, 5.06, 23.6], [-1.29, -0.72, 23.6], [-2.21, 2.04, 39.06], [-2.48, -1.33, 39.09], [-4.84, -1.82, 37.77], [-4.07, 0.83, 37.04], [-0.62, -0.13, 37.06], [-1.7, 2.89, 35.76], [-2.98, -2.19, 35.76], [-2.33, 0.35, 34.74], [-5.0, -0.0, 33.66], [-4.68, -3.64, 33.66], [-2.5, 2.16, 32.54], [-2.17, -1.47, 32.54], [-4.84, -1.82, 31.48], [-4.2, 0.72, 30.43], [-0.48, -0.03, 30.43], [-1.54, 2.99, 29.14], [-3.14, -2.3, 29.13], [-2.34, 0.35, 28.4], [-4.7, -0.18, 27.1], [-5.0, -3.45, 27.1]], "largest_force_eV_per_A": 0.034}, "run_times": ["structure search with the learned potential PET-MAD and D3 (104 atoms): 258 s on 16 vCPUs (Intel Xeon).", "r²SCAN+rVV10 potentials and edges of a bulk crystal in our DFT code (4 atoms): 3 s on 16 vCPUs (AMD EPYC).", "HSE06 band edges of a bulk crystal in our DFT code (4 atoms): 4 s on 16 vCPUs (AMD EPYC).", "r²SCAN+rVV10 relaxation of a slab in our DFT code, 3 runs (20 to 104 atoms): 26 to 268 s each on 16 vCPUs (AMD EPYC, Intel Xeon).", "r²SCAN+rVV10 single point of a slab in our DFT code, 3 runs (20 to 104 atoms): 40 to 260 s each on 16 vCPUs (AMD EPYC, Intel Xeon)."]}